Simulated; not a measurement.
{"series": "Local modes of B_Ga–v_Ga(-1) across hosts", "what_changes": "the host", "about": "These values are gathered from the members' own records, and the series may have further members that aren't given here. A pair of members is compared in the methods that have both. The methods disagree on it if two put it in opposite orders, each by more than any stated margin, and it's otherwise too close to tell if one is within that margin. Signs are counted likewise. A percentage is null where the mean size is within the margin. Agreement between methods doesn't show that they're right.", "quantities": [{"quantity": "the harmonic wavenumber of the highest local vibrational mode of the defect's light atoms and their neighbours, in cm⁻¹", "methods_and_checks": ["Plane-wave PAW DFT in VASP, by finite displacements, in cells of 64 to 224 sites. Each method relaxes the defect itself, on one fixed lattice. A mode counts as local only outside the host's phonon bands, so a defect with none may still vibrate faster than one whose mode lies in a gap between them. Another method's value is for the mode that is highest in r²SCAN, though it may not be that method's own highest. It's r²SCAN's value times their ratio, which may be from a smaller cell or fewer k-points. A small v is a vacancy. For modes of heavier atoms, r²SCAN passed a check against 45 measured lines in semiconductors, with none in an oxide. It found no mode for one. Its harmonic values of the rest were 2.0% off on average and 9% at worst, and its changes between defects in one host were 8% off, with the right sign in 269 of the 270 that were over 3%. HSE06 was about 2% off, and PBEsol and RPBE 3 to 4% too low."], "members": [{"member": "wurtzite GaN", "note": "In r²SCAN it lies 9% above the host's phonon bands. The light atom with the largest share is B (50%), which is nearest to N at 1.59 Å and N at 1.64 Å.", "r²SCAN": 805.0, "HSE06": 827.0, "PBEsol": 824.0, "RPBE": 820.0}, {"member": "zinc-blende GaAs", "note": "In r²SCAN it lies 75% above the host's phonon bands. The light atom with the largest share is B (94%), which is nearest to As at 2.14 Å and As at 2.18 Å.", "r²SCAN": 499.0, "HSE06": 520.0, "PBEsol": 504.0, "RPBE": 516.0}], "agreement": {"margin": 10.0, "all methods": {"on_each_member's_sign": {"agree": 2, "disagree": 0}, "on_each_pair's_order": {"agree": 1, "disagree": 0}}, "HSE06 against r²SCAN": {"on_each_member's_sign": {"agree": 2, "disagree": 0}, "on_each_pair's_order": {"agree": 1, "disagree": 0}, "mean_difference": 21.5, "mean_absolute_difference_as_percent_of_the_mean_size": 3.3, "mean_absolute_difference_in_changes_between_members_as_percent_of_their_mean_size": 0.3}, "PBEsol against r²SCAN": {"on_each_member's_sign": {"agree": 2, "disagree": 0}, "on_each_pair's_order": {"agree": 1, "disagree": 0}, "mean_difference": 12.0, "mean_absolute_difference_as_percent_of_the_mean_size": 1.8, "mean_absolute_difference_in_changes_between_members_as_percent_of_their_mean_size": 4.6}, "RPBE against r²SCAN": {"on_each_member's_sign": {"agree": 2, "disagree": 0}, "on_each_pair's_order": {"agree": 1, "disagree": 0}, "mean_difference": 16.0, "mean_absolute_difference_as_percent_of_the_mean_size": 2.5, "mean_absolute_difference_in_changes_between_members_as_percent_of_their_mean_size": 0.7}}}]}